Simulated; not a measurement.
{"subject": "Segregation of Pt to the (10-11)[1-210] symmetric tilt boundary of Ru (hcp)", "series": ["Guests at the (10-11)[1-210] symmetric tilt boundary of Ru (hcp), in which the guest changes", "Pt at the grain boundaries of Ru (hcp), in which the boundary changes", "Pt at the (10-11)[1-210] symmetric tilt boundary of hcp metals, in which the host changes"], "method": "Plane-wave PAW r²SCAN, at a cutoff of 570 eV, with no spin–orbit coupling, zero-point energy or entropy. The periodic cell has 140 sites and one guest for every 0.66 nm² of the boundary, 8.3 Å from its images. Its size is fixed, and its second boundary, whose atoms are held, is 14.4 Å away. The learned potential PET-MAD proposed forms at the boundary from 19 starts. r²SCAN relaxed 4 of those forms, mostly the likeliest to be lowest. The perfect crystal, in a cell of 96 sites, was searched likewise. The starts had the guest both on sites and in holes, and an atom that it replaces goes to the perfect crystal. A guest beside a vacancy wasn't tried, and a large one may lie lower there. Relaxations ran to 0.015 eV/Å, looser than the program's default, on 6 k-points with a Gaussian smearing of 0.25 eV. Each energy is a single point on 29 k-points, at a smearing of 0.15 eV, with a search for lower electronic states, extrapolated to no smearing. In those the program solves a few k-points and interpolates to the rest, which isn't its default, and the search's trials take a coarser mesh. The other cells' meshes are about as dense. The other methods are such single points on r²SCAN's lowest structures, scaled to their own volume of Ru: PBEsol (360 eV, lengths × 0.9954) and RPBE (360 eV, lengths × 1.0116). Neighbours are an element's atoms up to 1.25 times as far as its nearest. A segregation energy is a form's energy less that of the guest's lowest form in the perfect crystal, so a negative one means that the boundary binds it. Whether the guest would dissolve or precipitate isn't tested.", "known_errors": "In our tests on 14 cases in metals, twice the area moved the lowest segregation energy by 0.04 eV on average (6% of the mean size, and at most 0.20 eV), and the change in the work of separation by 0.05 eV on average (5% of the mean size, and at most 0.39 eV). Harder searches on other potentials found a form over 0.05 eV lower, in the bulk or at the boundary, in none of 40 random cases, and on the faces in 1 of 40.", "lab_check": "This sort missed its lab check, of segregation energies in metals. Differences between guests' enthalpies in one metal were off by 0.43 eV, or 139% of their measured size. The median of three of our higher-energy boundaries stood for a polycrystal. Ours is the lowest site's energy at 0 K, while a measurement is made hot, and averages over many sites.", "clean_boundary": {"method": "r²SCAN", "crystal": "hcp", "disorientation_deg": 57.59, "energy_J_m2": 0.591, "excess_volume_A": 0.06, "work_of_separation_J_m2": 5.73, "roomiest_hole_radius_A": 1.89, "roomiest_hole_radius_in_the_bulk_A": 1.89, "repeat_in_coincidence_cells": 1, "found_by": "A search of 1,969 trials on interatomic potentials, ranked by the learned PET-MAD, varied the grains' slide, the boundary's number of atoms and its repeat, at the crystal's composition. r²SCAN relaxed the lowest candidates, and this is the lowest of those that ended soundly, or the simplest that ties with it."}, "in_the_perfect_crystal": [{"form": "in place of Ru", "r²SCAN": {"site_without_the_guest": {"neighbours": "12 Ru at a mean 2.67 Å", "Voronoi_volume_A3": 13.5}, "guest_to_neighbours_A": {"Ru": [2.67, 2.67, 2.67, 2.67, 2.67, 2.67, 2.72, 2.72, 2.72, 2.72, 2.72, 2.72]}, "guest_Voronoi_volume_A3": 13.9, "largest_move_of_the_host_A": 0.03, "guest_Bader_charge_e": -0.56}}], "at_the_boundary": [{"form": "in place of Ru, 1.9 Å from the plane", "such_places_per_nm2": 15.21, "r²SCAN": {"site_without_the_guest": {"neighbours": "12 Ru at a mean 2.68 Å", "Voronoi_volume_A3": 13.6}, "guest_to_neighbours_A": {"Ru": [2.64, 2.64, 2.64, 2.71, 2.72, 2.72, 2.72, 2.73, 2.73, 2.73, 2.77, 2.77]}, "guest_Voronoi_volume_A3": 14.1, "largest_move_of_the_host_A": 0.07, "guest_Bader_charge_e": -0.58, "segregation_energy_eV": -0.07}}, {"form": "in place of Ru, on the plane (the roomiest site)", "such_places_per_nm2": 7.6, "r²SCAN": {"site_without_the_guest": {"neighbours": "13 Ru at a mean 2.75 Å", "Voronoi_volume_A3": 14.1}, "guest_to_neighbours_A": {"Ru": [2.64, 2.64, 2.64, 2.74, 2.74, 2.76, 2.76, 2.76, 2.76, 2.9, 2.9, 2.9, 2.9]}, "guest_Voronoi_volume_A3": 14.5, "largest_move_of_the_host_A": 0.04, "guest_Bader_charge_e": -0.56, "segregation_energy_eV": -0.06}}, {"form": "in place of Ru, 2.3 Å from the plane", "such_places_per_nm2": 15.21, "r²SCAN": {"site_without_the_guest": {"neighbours": "12 Ru at a mean 2.69 Å", "Voronoi_volume_A3": 13.7}, "guest_to_neighbours_A": {"Ru": [2.56, 2.64, 2.66, 2.66, 2.71, 2.71, 2.72, 2.72, 2.72, 2.73, 2.91, 2.91]}, "guest_Voronoi_volume_A3": 14.2, "largest_move_of_the_host_A": 0.05, "guest_Bader_charge_e": -0.55, "segregation_energy_eV": -0.03}}, {"form": "in place of Ru, on the plane (the tightest site)", "such_places_per_nm2": 7.6, "r²SCAN": {"site_without_the_guest": {"neighbours": "11 Ru at a mean 2.61 Å", "Voronoi_volume_A3": 13.0}, "guest_to_neighbours_A": {"Ru": [2.58, 2.58, 2.64, 2.64, 2.64, 2.64, 2.65, 2.66, 2.66, 2.71, 2.71]}, "guest_Voronoi_volume_A3": 13.5, "largest_move_of_the_host_A": 0.05, "guest_Bader_charge_e": -0.58, "segregation_energy_eV": -0.02}}], "lowest_form": {"segregation_energy_eV": {"r²SCAN": -0.07, "PBEsol": -0.06, "RPBE": -0.06}, "agreement": "The methods agree on the sign. In r²SCAN, PBEsol and RPBE the boundary binds the guest. They span 0.01 eV, or 14% of the largest."}, "cohesion": {"method": "The cell is parted at the weakest cut that was found for the clean boundary (others may be as weak) by 13 Å of vacuum, with a dipole correction, and relaxed. The change in the work of separation is the guest's energy on the faces less that in its lowest form at the boundary (Rice and Wang's measure), so a positive one strengthens it and a negative one embrittles it. This is ideal brittle parting, with no plasticity, and it matters only as far as the guest gathers there. r²SCAN relaxed 3 of the potential's forms on the faces.", "lab_check": "This sort passed its lab check, of the sign of a guest's effect on cohesion in metals. Most of those measurements are loose, and the size of the change is unchecked.", "with_the_guest_in_its_lowest_form_on_or_just_under_either_face": {"form": "in place of Ru, in the outermost plane of a face", "r²SCAN": {"site_without_the_guest": {"neighbours": "8 Ru at a mean 2.63 Å"}, "guest_to_neighbours_A": {"Ru": [2.66, 2.66, 2.66, 2.68, 2.71, 2.71, 2.73, 2.73]}, "largest_move_of_the_host_A": 0.04, "guest_Bader_charge_e": -0.56, "change_in_work_function_eV": 0.06, "segregation_energy_eV": -0.85}, "change_in_work_of_separation_eV_per_guest": {"r²SCAN": -0.78, "PBEsol": -0.77, "RPBE": -0.77}, "at_this_coverage": {"r²SCAN": {"J_m2": -0.19, "percent_of_the_clean_work": -3.3}}, "agreement": "The methods agree on the sign. In r²SCAN, PBEsol and RPBE it lowers the work of separation of the boundary. They span 0.01 eV, or 1% of the largest."}, "with_the_guest_left_where_that_cut_finds_it": "the same form"}, "structure": {"about": "The lowest form at the boundary, relaxed in r²SCAN, in Å, from the guest outwards. The boundary is normal to z.", "cell": [[6.76, -4.863, 0.0], [6.76, 4.863, 0.0], [0.0, 0.0, 28.861]], "atoms": "Pt 0.00 0.00 0.00; Ru 1.36 1.23 1.90; Ru -1.36 1.23 1.90; Ru 0.00 -2.61 -0.40; Ru 0.00 1.20 -2.43; Ru -1.36 -1.07 -2.10; Ru 1.36 -1.07 -2.10; Ru -1.36 2.33 -0.39; Ru 2.72 0.03 0.01; Ru -2.73 0.03 0.01; Ru 1.36 2.33 -0.39; Ru 1.37 -1.42 1.94; Ru -1.37 -1.42 1.94; Ru -2.70 -2.55 -0.39; Ru 2.70 -2.55 -0.39; Ru 0.00 0.03 3.78; Ru -2.70 1.18 -2.41; Ru 2.71 1.18 -2.41; Ru 0.00 3.46 1.90; Ru 0.00 -3.64 1.89; Ru 0.00 3.80 -2.09; Ru -1.36 -3.68 -2.41; Ru 1.36 -3.68 -2.41; Ru 4.05 1.21 1.90; Ru -4.05 1.21 1.90; Ru 2.70 0.03 3.79; Ru -2.71 0.03 3.79; Ru 0.00 -2.19 -4.13; Ru -1.35 0.06 -4.48; Ru -4.05 -1.06 -2.08; Ru 1.36 0.06 -4.48; Ru 4.05 -1.06 -2.08; Ru -4.05 -1.40 1.91; Ru 4.05 -1.40 1.91; Ru 0.00 -2.55 4.17; Ru -1.35 2.32 4.17; Ru 1.35 2.32 4.17; Ru -1.35 2.67 -4.13; Ru 1.35 2.67 -4.13; Ru 5.39 0.02 0.01; Ru -5.39 0.02 0.01; Ru -2.70 -2.19 -4.13; Ru 2.70 -2.19 -4.13; Ru 2.70 -2.54 4.17; Ru -2.70 -2.54 4.17; Ru -4.05 0.05 -4.48; Ru 4.06 0.05 -4.47; Ru -1.35 -1.06 5.87; Ru 1.35 -1.06 5.87; Ru 0.00 1.19 6.19; Ru 0.00 1.54 -6.18; Ru 0.00 -4.81 -4.48; Ru 5.41 0.03 3.78; Ru -5.41 0.03 3.78; Ru 0.00 -1.07 -6.53; Ru -2.70 1.19 6.20; Ru 2.70 1.19 6.20; Ru -2.70 1.55 -6.18; Ru 2.70 1.55 -6.18; Ru 0.00 3.80 5.87; Ru -1.35 -3.32 -6.18; Ru 1.35 -3.32 -6.18; Ru -2.70 -1.07 -6.52; Ru 2.71 -1.07 -6.52; Ru -4.05 -1.06 5.87; Ru 4.06 -1.06 5.87; Ru 1.35 -3.68 6.19; Ru -1.35 -3.68 6.19; Ru -1.35 3.79 -6.52; Ru 1.36 3.79 -6.52; Ru 0.00 -2.19 7.91; Ru -1.35 0.41 -8.24; Ru 1.36 0.41 -8.24; Ru -1.35 0.05 8.26; Ru 1.35 0.05 8.26; Ru -1.35 2.67 7.91; Ru 1.35 2.67 7.91; Ru -2.70 -2.19 7.91; Ru 2.70 -2.19 7.91; Ru -1.35 -2.20 -8.57; Ru 1.36 -2.20 -8.57; Ru 0.00 2.66 -8.57; Ru -4.05 0.41 -8.24; Ru 4.06 0.41 -8.24; Ru -4.06 0.05 8.26; Ru 4.06 0.05 8.26; Ru 0.00 -4.45 -8.24; Ru -2.70 2.66 -8.57; Ru 2.71 2.66 -8.57; Ru 0.00 -4.81 8.26; Ru 0.00 1.55 9.96; Ru 0.00 -0.71 -10.26; Ru 0.00 -1.07 10.31; Ru -2.70 1.55 9.96; Ru 2.71 1.55 9.96; Ru -1.35 -3.31 9.96; Ru 1.35 -3.31 9.96; Ru -2.70 -0.71 -10.26; Ru 2.71 -0.71 -10.26; Ru -2.70 -1.07 10.31; Ru 2.71 -1.07 10.31; Ru -1.35 1.57 -10.65; Ru 1.36 1.57 -10.65; Ru -1.35 3.79 10.31; Ru 1.35 3.79 10.31; Ru 0.00 -3.29 -10.65; Ru -4.05 1.57 -10.65; Ru 4.06 1.57 -10.65; Ru -5.41 -0.71 -10.26; Ru 5.41 -0.71 -10.26; Ru -1.35 0.42 12.03; Ru 1.35 0.42 12.03; Ru 0.00 0.38 -12.54; Ru -1.35 -2.20 12.35; Ru 1.35 -2.20 12.35; Ru 0.00 2.66 12.35; Ru -4.05 0.42 12.03; Ru 4.06 0.42 12.03; Ru -1.35 -1.86 -12.54; Ru 1.36 -1.86 -12.54; Ru 0.00 -4.45 12.03; Ru -2.70 0.38 -12.54; Ru 2.71 0.38 -12.54; Ru 0.00 3.00 -12.54; Ru -2.70 2.66 12.35; Ru 2.71 2.66 12.35; Ru -4.05 -1.86 -12.54; Ru 4.06 -1.86 -12.54; Ru -5.40 0.38 -12.54; Ru 5.41 0.38 -12.54; Ru 0.00 -0.71 14.05; Ru -2.70 -0.71 14.05; Ru 2.71 -0.71 14.05; Ru -1.35 1.57 -14.42; Ru 1.36 1.57 -14.42; Ru 0.00 -3.29 -14.42; Ru -4.05 1.57 -14.42; Ru 4.06 1.57 -14.42; Ru -5.41 -0.71 14.05; Ru 5.41 -0.71 14.05"}, "run_times": ["relaxations with the learned potential PET-MAD, which propose the guest's sites, 3 runs (96 to 140 atoms): 154 to 310 s each on 16 vCPUs (AMD EPYC).", "r²SCAN relaxation, 4 runs (96 to 97 atoms): 98 to 695 s each on 8 vCPUs (AMD EPYC).", "r²SCAN single point, with a search for lower electronic states, in the DFT code, 2 runs (96 to 140 atoms): 32 to 109 s each on one H200.", "r²SCAN single point, with a search for lower electronic states, in the DFT code, 5 runs (96 to 140 atoms): 1,256 to 5,107 s each on 16 vCPUs (AMD EPYC, Intel Xeon).", "PBEsol stresses of the perfect crystal, for its lattice, in the DFT code (2 atoms): 13 s on 16 vCPUs (AMD EPYC).", "PBEsol single point, with a search for lower electronic states, in the DFT code, 2 runs (96 atoms): 268 to 283 s each on 8 vCPUs (AMD EPYC).", "RPBE stresses of the perfect crystal, for its lattice, in the DFT code (2 atoms): 13 s on 16 vCPUs (AMD EPYC).", "RPBE single point, with a search for lower electronic states, in the DFT code, 2 runs (96 atoms): 371 to 461 s each on 8 vCPUs (AMD EPYC).", "r²SCAN relaxation, 6 runs (140 atoms): 235 to 450 s each on 16 vCPUs (AMD EPYC, Intel Xeon).", "r²SCAN single point, with a search for lower electronic states, in the DFT code, 3 runs (140 atoms): 62 to 123 s each on one H100.", "PBEsol single point, with a search for lower electronic states, in the DFT code, 4 runs (140 atoms): 22 to 34 s each on one H100.", "RPBE single point, with a search for lower electronic states, in the DFT code, 4 runs (140 atoms): 22 to 41 s each on one H100.", "r²SCAN relaxation, 5 runs (140 to 141 atoms): 16 to 20 s each on one H100."]}